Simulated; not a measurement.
{"material": "Fd-3m LaRu₂(100) on P6₃mc GaN(11-20)", "family": "metals on semiconductors and insulators", "design": {"substrate": "GaN", "film": "LaRu2", "fit": 1}, "method": "One abrupt interface between two stoichiometric slabs in vacuum, at 0 K, with the film strained to the substrate. Indices are on the axes of each space group's standard setting. Each crystal was relaxed beforehand in r²SCAN+rVV10 in VASP. The learned potential PET-MAD ranked its faces and endings, and with D3 chose the arrangement, and but for magnetic metals and some other magnets set the film's thinning and inner displacements and each slab's far face, which DFT holds as they are. r²SCAN+rVV10 in our DFT code (PAW, 480 eV, dipole correction) relaxed up to 6 Å on each side of the interface, and the same atoms of each slab alone, for up to three pairs of endings. The values are those of the pair with the highest work of separation less the cost of its two cuts, which is the potential's less what the bare slabs gain in DFT. Band edges are those of the unstrained bulk crystals in HSE06, plus any spin–orbit shift from r²SCAN in VASP, lined up by the atoms' potentials in each slab's middle, and followed to the interface along any field there.", "check_against_measurements": {"summary": "The barriers were compared with published measurements on 249 pairs, whatever face was measured and with a pair's two barriers related by its measured gap, and were 0.45 eV off for electrons and 0.53 for holes (root mean square), with the largest misses on wide gaps. Their differences between two substrates under one metal beat predicting none, though for electrons only narrowly without the gaps of over 5 eV, but those between two metals on one substrate didn't: they were 0.44 eV off against 0.38, though 70% of those measured at 0.2 eV or more had the right sign. The works were compared with those of 62 pairs, mostly from liquid drops on ceramics or glass and then raised by 28% (the median by which the solid metals' calculated surface energies exceed their liquids' measured surface tensions), and were 0.76 J/m² too high on average, most of all on nitrides, SiC and diamond, and their differences were worse than predicting none (1.04 against 0.54 J/m²). The dipole is unchecked. Where two metals' barriers were calculated to differ by 0.65 eV or more, the measured difference was typically a third of that, so a ranking of metals is the calculation's, and may not hold in real contacts. The 25 electron barriers that were calculated at 0.6 eV or less, with 1.5 eV or more for holes, were 0.5 eV too low on average. About a fifth of the library was added after this comparison: most of its magnets, ordered alloys and semimetals, every crystal of over 24 atoms, and those with Pr, Nd or a noble gas. Eleven electron barriers with those metals, seven of them Cr's, were then 0.77 eV off, or 0.43 without Cr on BN, which was 2.2 eV too low. Three more were stopped unfinished.", "properties": {"electron barrier": {"bar": "missed, with an error in a change of substrate of 0.63 eV, against a bar of 0.40 and 1.31 for predicting no change", "least_change_taken_as_resolved": "0.65 eV"}, "hole barrier": {"bar": "missed, with an error in a change of substrate of 0.80 eV, against a bar of 0.40 and 1.71 for predicting no change", "least_change_taken_as_resolved": "0.8 eV"}}, "failed": {"a barrier's change between two metals on one substrate": "an error of 0.44 eV, against a bar of 0.40 and 0.38 for predicting no change", "work of separation": "an error in a change of 1.04 J/m², against a bar of 0.45 and 0.54 for predicting no change"}}, "known_limit": "Against measurements of liquid metals on crystals with a gap, this method's works of separation did worse than predicting no change. They are those of ideal, clean faces, and can be many times the measured ones, above all on diamond, SiC and nitrides.", "warnings": ["Nothing tests how far the two crystals would react in time, or whether this interface could be grown. Other faces, endings or oxygen contents can give very different values."], "substrate": {"formula": "GaN", "space_group": "P6_3mc", "lattice_lengths_A": [3.182, 3.182, 5.183], "face": "(11-20)", "cells_in_the_ending": 1, "outer_planes_before_relaxing": "Ga₂N₂, Ga₂N₂ at 1.6 Å", "on_the_relaxed_bare_face": "each element's outermost atom lies at a depth of 0.0 Å for N and 0.2 Å for Ga", "hse06_gap_eV": 3.2, "r2scan_rvv10_gap_without_spin_orbit_coupling_eV": 2.32, "spin_orbit_coupling_included": true, "bare_ionisation_energy_eV": 6.62, "bare_electron_affinity_eV": 3.42}, "film": {"formula": "LaRu2", "space_group": "Fd-3m", "lattice_lengths_A": [7.657, 7.657, 7.657], "face": "(100)", "cells_in_the_ending": 1, "outer_planes_before_relaxing": "Ru, La at 1.0 Å, Ru₂ at 1.9 Å, La at 2.9 Å (the cut goes through a plane of Ru₂, and leaves it partly filled, with Ru)", "on_the_relaxed_bare_face": "each element's outermost atom lies at a depth of 0.0 Å for Ru and 0.3 Å for La", "note": "The lattice lengths are the unstrained crystal's, and the bare levels the strained film's.", "bare_work_function_eV": 3.16}, "fit": "1 cell of LaRu₂(100) on 1 of GaN(11-20), with [01-1] along [0001], in 28.6 Å² and 69 atoms; the film is strained by +1.8% and −4.3% in the plane and +3.0% along its normal", "values": {"electron_barrier_eV": 1.22, "hole_barrier_eV": 1.98, "work_of_separation_J_per_m2": 2.88, "shortest_distance_across_A": 1.95, "interface_dipole_eV": -1.48}, "standard_errors": {}, "definitions": {"electron_barrier_eV": "The substrate's conduction edge less the Fermi level.", "hole_barrier_eV": "The Fermi level less the substrate's valence edge.", "work_of_separation_J_per_m2": "The energy to part the interface into two relaxed slabs, with the film still strained.", "shortest_distance_across_A": "The shortest distance between an atom of the substrate and one of the film.", "interface_dipole_eV": "How far joining raises the film's levels against the substrate's, from where a common vacuum level puts them."}, "search": ["the learned potential PET-MAD, with D3's dispersion, relaxed 48 placings of 3 pairs of endings, and has a work of separation of 2.89 J/m² for this one", "GaN ends, before relaxing and in one cell of its face, in Ga₂N₂, Ga₂N₂ at 1.6 Å", "LaRu₂ ends, before relaxing and in one cell of its face, in Ru, La at 1.0 Å, Ru₂ at 1.9 Å, La at 2.9 Å (the cut goes through a plane of Ru₂, and leaves it partly filled, with Ru)"], "other_endings": ["in the same DFT with LaRu₂ ending in Ru₂, La at 1.0 Å, Ru₂ at 1.9 Å, La at 2.9 Å, which ranks 0.25 J/m² behind: electron barrier 0.83 eV, hole barrier 2.37 eV, dipole −0.54 eV and work of separation 2.43 J/m², with a bare work function of 3.71 eV for LaRu₂ and Ru–N nearest across (its joined cell's furthest atom, of Ru, moved 0.70 Å)", "in the same DFT with LaRu₂ ending in La, Ru₂ at 1.0 Å, La at 1.9 Å, Ru₂ at 2.9 Å, which ranks 0.41 J/m² behind: electron barrier 0.90 eV, hole barrier 2.30 eV, dipole −1.81 eV and work of separation 2.20 J/m², with a bare work function of 2.51 eV for LaRu₂ and Ru–N nearest across (its joined cell's furthest atom, of Ru, moved 0.30 Å)"], "bonding": "shortest distance across 1.95 Å (Ru–N, the film's atom first); contacts within 1.17 times their covalent radii and 0.7 Å of both atoms' shortest: Ru–N 3.5 per nm² at 1.95 Å, La–N 3.5 per nm² at 2.33 Å, Ru–Ga 3.5 per nm² at 3.07 Å", "structure": {"cell_A": [[5.183, 0.0, 0.0], [0.0, 5.512, 0.0], [0.0, 0.0, 46.08]], "symbols": "Ga Ga N N Ga Ga N N Ga Ga N N Ga Ga N N Ga Ga N N Ga Ga N N Ga Ga N N Ga Ga N N Ga Ga N N Ga Ga N N Ga Ga N N Ga Ga N N Ru La Ru Ru La Ru Ru La Ru Ru La Ru Ru La Ru Ru La Ru Ru La Ru", "substrate_atoms": 48, "positions_from_the_learned_potential_A": [[5.06, 0.73, 7.22], [2.46, 4.78, 7.22], [3.25, 0.93, 7.0], [0.66, 4.57, 7.0], [5.18, 3.65, 8.54], [2.59, 1.86, 8.54], [3.23, 3.68, 8.58], [0.64, 1.84, 8.58], [5.18, 0.91, 10.2], [2.59, 4.6, 10.2], [3.22, 0.93, 10.17], [0.63, 4.58, 10.17], [5.18, 3.67, 11.77], [2.59, 1.84, 11.77], [3.23, 3.67, 11.77], [0.64, 1.84, 11.77], [5.18, 0.92, 13.36], [2.59, 4.59, 13.36], [3.23, 0.92, 13.36], [0.64, 4.59, 13.36], [5.18, 3.67, 14.95], [2.59, 1.84, 14.95], [3.23, 3.67, 14.95], [0.64, 1.84, 14.95], [5.18, 0.92, 16.54], [2.59, 4.59, 16.54], [3.23, 0.92, 16.54], [0.64, 4.59, 16.54], [5.18, 3.67, 18.13], [2.59, 1.84, 18.13], [3.23, 3.67, 18.13], [0.64, 1.84, 18.13], [5.18, 0.92, 19.71], [2.59, 4.59, 19.7], [3.23, 0.91, 19.73], [0.64, 4.6, 19.72], [5.18, 3.68, 21.3], [2.59, 1.84, 21.31], [3.23, 3.66, 21.28], [0.64, 1.85, 21.3], [0.0, 0.94, 22.88], [2.59, 4.56, 22.86], [3.24, 0.88, 22.91], [0.65, 4.63, 22.88], [5.17, 3.83, 24.54], [2.67, 1.77, 24.53], [3.26, 3.59, 24.37], [0.7, 1.96, 24.44], [1.67, 4.12, 39.08], [5.1, 1.38, 38.79], [2.55, 0.15, 37.54], [2.55, 2.6, 37.53], [5.08, 4.14, 36.7], [3.96, 1.37, 35.54], [1.22, 1.4, 35.64], [2.49, 4.15, 34.61], [5.12, 2.76, 33.62], [5.08, 5.5, 33.62], [2.48, 1.4, 32.65], [1.31, 4.13, 31.59], [3.88, 4.17, 31.71], [5.07, 1.38, 30.64], [2.56, 0.01, 29.65], [2.54, 2.9, 29.66], [5.15, 4.1, 28.66], [3.81, 1.4, 27.59], [1.44, 1.38, 27.82], [2.61, 4.29, 26.48], [0.16, 0.73, 25.91]], "relaxed_positions_A": [[5.06, 0.73, 7.22], [2.46, 4.78, 7.22], [3.25, 0.93, 7.0], [0.66, 4.57, 7.0], [5.18, 3.65, 8.54], [2.59, 1.86, 8.54], [3.23, 3.68, 8.58], [0.64, 1.84, 8.58], [5.18, 0.91, 10.2], [2.59, 4.6, 10.2], [3.22, 0.93, 10.17], [0.63, 4.58, 10.17], [5.18, 3.67, 11.77], [2.59, 1.84, 11.77], [3.23, 3.67, 11.77], [0.64, 1.84, 11.77], [5.18, 0.92, 13.36], [2.59, 4.59, 13.36], [3.23, 0.92, 13.36], [0.64, 4.59, 13.36], [5.18, 3.67, 14.95], [2.59, 1.84, 14.95], [3.23, 3.67, 14.95], [0.64, 1.84, 14.95], [5.18, 0.92, 16.54], [2.59, 4.59, 16.54], [3.23, 0.92, 16.54], [0.64, 4.59, 16.54], [5.18, 3.67, 18.13], [2.59, 1.84, 18.13], [3.23, 3.67, 18.13], [0.64, 1.84, 18.13], [5.18, 0.92, 19.72], [2.59, 4.59, 19.71], [3.23, 0.92, 19.73], [0.64, 4.6, 19.72], [5.18, 3.68, 21.31], [2.6, 1.83, 21.33], [3.24, 3.66, 21.28], [0.65, 1.85, 21.3], [0.01, 0.94, 22.87], [2.6, 4.56, 22.88], [3.25, 0.88, 22.91], [0.66, 4.62, 22.88], [5.17, 3.81, 24.55], [2.72, 1.75, 24.58], [3.27, 3.59, 24.38], [0.72, 1.95, 24.43], [1.65, 4.2, 39.03], [5.08, 1.45, 38.74], [2.53, 0.22, 37.49], [2.52, 2.67, 37.48], [5.05, 4.21, 36.65], [3.94, 1.44, 35.49], [1.2, 1.47, 35.58], [2.47, 4.22, 34.56], [5.09, 2.83, 33.57], [5.05, 5.57, 33.57], [2.46, 1.47, 32.6], [1.28, 4.2, 31.54], [3.86, 4.24, 31.66], [5.05, 1.42, 30.62], [2.47, 0.03, 29.62], [2.52, 2.87, 29.61], [5.11, 4.07, 28.66], [3.78, 1.41, 27.45], [1.41, 1.34, 27.75], [2.62, 4.27, 26.52], [0.18, 0.69, 25.81]], "largest_force_eV_per_A": 0.073}, "run_times": ["structure search with the learned potential PET-MAD and D3 (69 atoms): 242 s on 16 vCPUs (AMD EPYC).", "r²SCAN+rVV10 potentials and edges of a bulk crystal in our DFT code (4 atoms): 6 s on 16 vCPUs (Intel Xeon).", "HSE06 band edges of a bulk crystal in our DFT code (4 atoms): 9 s on 16 vCPUs (Intel Xeon).", "r²SCAN+rVV10 relaxation of a slab in our DFT code, 7 runs (21 to 69 atoms): 42 to 518 s each on 16 vCPUs (AMD EPYC, Intel Xeon).", "r²SCAN+rVV10 single point of a slab in our DFT code, 7 runs (21 to 69 atoms): 25 to 132 s each on 16 vCPUs (AMD EPYC, Intel Xeon)."]}